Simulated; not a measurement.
{"material": "P4₂/mnm SnO₂(110) on F-43m SiGe(110)", "family": "junctions of semiconductors and insulators", "design": {"substrate": "SiGe", "film": "SnO2", "fit": 1}, "method": "One abrupt interface between two stoichiometric slabs in vacuum, at 0 K, with the film strained to the substrate. Indices are on the axes of each space group's standard setting. Each crystal was relaxed beforehand in r²SCAN+rVV10 in VASP. The learned potential PET-MAD ranked its faces and endings, and with D3 chose the arrangement, and but for magnetic metals and some other magnets set the film's thinning and inner displacements and each slab's far face, which DFT holds as they are. r²SCAN+rVV10 in our DFT code (PAW, 480 eV, dipole correction) relaxed up to 6 Å on each side of the interface, and the same atoms of each slab alone, for up to three pairs of endings. The values are those of the pair with the highest work of separation less the cost of its two cuts, which is the potential's less what the bare slabs gain in DFT. Band edges are those of the unstrained bulk crystals in HSE06, plus any spin–orbit shift from r²SCAN in VASP, lined up by the atoms' potentials in each slab's middle, and followed to the interface along any field there.", "check_against_measurements": {"summary": "The valence offsets were compared with published measurements on 103 pairs, whatever face was measured, and the conduction offsets on 40, many of them derived from measured gaps. They were 0.91 and 0.93 eV off (root mean square). Half of the valence offsets were within 0.38 eV, but 19 missed by over 1 eV, and the worst by 3.9 eV. Sorted afterwards, those with a face that is said to be made neutral by a partly filled plane, or with a warning of a field, did no better than predicting no change, and those with a gap of over 6 eV were about 1.2 eV off. The work and the dipole are unchecked. About a fifth of the library was added after this comparison: most of its magnets, ordered alloys and semimetals, every crystal of over 24 atoms, and those with Pr, Nd or a noble gas.", "properties": {"valence offset": {"bar": "missed, with a mean error in a change of 0.92 eV, against a bar of 0.35 and 1.76 for predicting no change", "least_change_taken_as_resolved": "0.95 eV"}, "conduction offset": {"bar": "missed, with a mean error in a change of 0.70 eV, against a bar of 0.35 and 1.42 for predicting no change", "least_change_taken_as_resolved": "0.95 eV"}}}, "known_limit": "Our DFT code often warns that a k-mesh, which is shifted off Γ, lacks the crystal's symmetry. For 107 bulk crystals with that warning, the HSE06 gaps were within 0.1 eV of VASP's. Its effect on the slabs is untested.", "warnings": ["Nothing tests how far the two crystals would react in time, or whether this interface could be grown. Other faces, endings or oxygen contents can give very different values."], "caution": "Some of these results are doubtful; see the notes after them.", "substrate": {"formula": "SiGe", "space_group": "F-43m", "lattice_lengths_A": [5.53, 5.53, 5.53], "face": "(110)", "cells_in_the_ending": 1, "outer_planes_before_relaxing": "SiGe, SiGe at 2.0 Å", "on_the_relaxed_bare_face": "each element's outermost atom lies at a depth of 0.0 Å for Ge and 0.8 Å for Si", "hse06_gap_eV": 1.01, "r2scan_rvv10_gap_without_spin_orbit_coupling_eV": 0.72, "spin_orbit_coupling_included": true, "bare_ionisation_energy_eV": 5.11, "bare_electron_affinity_eV": 4.1}, "film": {"formula": "SnO2", "space_group": "P4_2/mnm", "lattice_lengths_A": [4.752, 4.752, 3.205], "face": "(110)", "cells_in_the_ending": 1, "outer_planes_before_relaxing": "O, Sn₂O₂ at 1.3 Å, O at 2.6 Å", "on_the_relaxed_bare_face": "each element's outermost atom lies at a depth of 0.0 Å for O and 1.2 Å for Sn", "note": "The lattice lengths are the unstrained crystal's, and the bare levels the strained film's.", "hse06_gap_eV": 2.85, "r2scan_rvv10_gap_without_spin_orbit_coupling_eV": 1.75, "spin_orbit_coupling_included": true, "bare_ionisation_energy_eV": 9.12, "bare_electron_affinity_eV": 6.27}, "fit": "3 cells of SnO₂(110) on 3 of SiGe(110), with [1-10] along [1-1-2], in 64.9 Å² and 186 atoms; the film is strained by +0.8% and −0.4% in the plane and +0.3% along its normal", "values": {"valence_offset_eV": -3.16, "conduction_offset_eV": -1.31, "work_of_separation_J_per_m2": 2.27, "shortest_distance_across_A": 1.68, "interface_dipole_eV": 0.86, "alignment": "a broken gap (type III), with the lower conduction edge in SnO₂ and the higher valence edge in SiGe"}, "standard_errors": {"valence_offset_eV": 0.2, "conduction_offset_eV": 0.2, "interface_dipole_eV": 0.2}, "definitions": {"valence_offset_eV": "The film's valence edge less the substrate's.", "conduction_offset_eV": "The film's conduction edge less the substrate's.", "work_of_separation_J_per_m2": "The energy to part the interface into two relaxed slabs, with the film still strained.", "shortest_distance_across_A": "The shortest distance between an atom of the substrate and one of the film.", "interface_dipole_eV": "How far joining raises the film's levels against the substrate's, from where a common vacuum level puts them.", "standard_errors": "Rough allowances for tied endings, a field in a slab, charge in r²SCAN's bands or a semimetal's gap on the k-mesh. They aren't statistical, and leave out the method's own error."}, "search": ["the learned potential PET-MAD, with D3's dispersion, relaxed 32 placings, and has a work of separation of 2.22 J/m² for this one", "SiGe ends, before relaxing and in one cell of its face, in SiGe, SiGe at 2.0 Å", "SnO₂ ends, before relaxing and in one cell of its face, in O, Sn₂O₂ at 1.3 Å, O at 2.6 Å", "the far face of SiGe, away from the interface, is capped with hydrogen, which the count of atoms includes"], "other_endings": [], "bonding": "shortest distance across 1.68 Å (O–Si, the film's atom first); contacts within 1.17 times their covalent radii and 0.7 Å of both atoms' shortest: O–Si 3.1 per nm² at 1.68–1.72 Å, O–Ge 1.5 per nm² at 1.87 Å, Sn–Si 1.5 per nm² at 2.65 Å, Sn–Ge 3.1 per nm² at 2.69–2.92 Å", "structure": {"cell_A": [[3.911, 5.53, 0.0], [-7.821, 5.53, 0.0], [0.0, 0.0, 57.6]], "symbols": "Ge Si Ge Si Ge Si Ge Si Ge Si Ge Si Ge Si Ge Si Ge Si Ge Si Ge Si Ge Si H H Ge Si Ge Si Ge Si Ge Si Ge Si Ge Si Ge Si Ge Si Ge Si Ge Si Ge Si Ge Si H H Ge Si Ge Si Ge Si Ge Si Ge Si Ge Si Ge Si Ge Si Ge Si Ge Si Ge Si Ge Si H H O Sn Sn O O O O Sn Sn O O O O Sn Sn O O O O Sn Sn O O O O Sn Sn O O O O Sn Sn O O O O Sn Sn O O O O Sn Sn O O O O Sn Sn O O O O Sn Sn O O O O Sn Sn O O O O Sn Sn O O O O Sn Sn O O O O Sn Sn O O O O Sn Sn O O O O Sn Sn O O O O Sn Sn O O O O Sn Sn O O O", "substrate_atoms": 78, "positions_from_the_learned_potential_A": [[-1.95, 8.28, 8.25], [0.01, 6.93, 8.23], [-3.9, 5.53, 10.17], [-5.86, 4.15, 10.17], [-1.95, 8.3, 12.12], [-3.91, 6.91, 12.12], [-3.91, 5.53, 14.08], [-1.96, 9.68, 14.08], [-1.96, 8.3, 16.03], [-3.91, 6.91, 16.03], [-3.91, 11.06, 17.99], [-1.96, 9.68, 17.99], [-1.96, 8.3, 19.94], [-3.91, 6.91, 19.94], [-3.91, 5.53, 21.9], [-1.96, 9.68, 21.9], [-1.96, 8.3, 23.85], [-3.91, 6.91, 23.85], [-3.87, 5.57, 25.8], [-5.82, 4.18, 25.81], [-1.84, 8.41, 27.81], [-3.79, 7.05, 27.68], [-3.67, 5.91, 29.72], [-5.63, 4.55, 29.59], [-1.95, 9.17, 6.99], [0.01, 6.05, 7.02], [-5.86, 8.28, 8.25], [-3.9, 6.93, 8.23], [-7.81, 5.53, 10.17], [1.96, 4.15, 10.17], [-5.86, 8.3, 12.12], [0.0, 1.38, 12.12], [0.0, 0.0, 14.08], [1.96, 4.15, 14.08], [1.96, 2.77, 16.03], [0.0, 1.38, 16.03], [-0.0, 5.53, 17.99], [1.96, 4.15, 17.99], [-5.87, 8.3, 19.94], [-0.0, 1.38, 19.94], [0.0, 0.0, 21.9], [1.96, 4.15, 21.9], [-5.87, 8.3, 23.85], [-0.0, 1.38, 23.85], [-3.91, 11.05, 25.8], [1.93, 4.14, 25.82], [-5.85, 8.26, 27.76], [-0.04, 1.41, 27.72], [-3.99, 10.94, 29.54], [1.9, 3.99, 29.79], [1.96, 3.64, 6.99], [-3.9, 6.05, 7.02], [-1.95, 2.75, 8.25], [0.01, 1.4, 8.23], [0.01, 5.53, 10.17], [-1.95, 4.15, 10.17], [-1.95, 2.77, 12.12], [0.0, 6.91, 12.12], [-0.0, 5.53, 14.08], [-1.96, 4.15, 14.08], [-1.96, 2.77, 16.03], [-0.0, 6.91, 16.03], [-3.91, 5.53, 17.99], [-1.96, 4.15, 17.99], [-1.96, 2.77, 19.94], [0.0, 6.91, 19.94], [-0.0, 5.53, 21.9], [-1.96, 4.15, 21.9], [-1.96, 2.77, 23.85], [0.0, 6.91, 23.85], [-0.04, 5.5, 25.82], [-1.99, 4.1, 25.83], [-2.09, 2.64, 27.74], [-0.1, 6.76, 27.87], [-0.15, 5.22, 29.77], [-2.19, 3.95, 29.71], [-1.95, 3.64, 6.99], [0.01, 0.52, 7.02], [-3.27, 7.17, 50.61], [-5.22, 4.4, 49.17], [-4.57, 8.09, 49.44], [-3.34, 9.83, 49.43], [-5.8, 6.35, 49.44], [-3.27, 7.17, 47.99], [-5.22, 4.41, 47.18], [-3.27, 7.17, 45.94], [-6.53, 5.33, 45.86], [-5.34, 7.01, 45.89], [-3.8, 9.18, 45.9], [-5.22, 4.41, 44.6], [-3.27, 7.17, 43.85], [-5.22, 4.41, 42.54], [-4.57, 8.1, 42.54], [-3.37, 9.79, 42.54], [-5.77, 6.41, 42.54], [-3.27, 7.17, 41.23], [-5.22, 4.41, 40.48], [-3.27, 7.18, 39.17], [-6.52, 5.33, 39.17], [-5.33, 7.02, 39.17], [-3.81, 9.17, 39.17], [-5.22, 4.41, 37.86], [-3.27, 7.17, 37.11], [-5.22, 4.41, 35.85], [-4.57, 8.09, 35.79], [-3.37, 9.79, 35.76], [-5.77, 6.4, 35.78], [-3.27, 7.16, 34.47], [-5.21, 4.4, 33.79], [-3.31, 7.09, 32.4], [-6.58, 5.29, 32.62], [-5.38, 6.95, 32.48], [-3.81, 9.12, 32.46], [-5.45, 4.16, 31.21], [1.95, 3.48, 50.61], [-0.01, 0.72, 49.17], [0.64, 4.4, 49.44], [1.87, 6.14, 49.43], [-0.59, 2.66, 49.44], [1.95, 3.48, 47.99], [-0.01, 0.72, 47.18], [1.95, 3.48, 45.94], [-1.31, 1.64, 45.86], [-0.12, 3.32, 45.89], [1.41, 5.49, 45.9], [-0.01, 0.72, 44.6], [1.95, 3.49, 43.85], [-0.01, 0.72, 42.54], [0.65, 4.41, 42.54], [1.84, 6.1, 42.54], [-0.55, 2.72, 42.54], [1.95, 3.49, 41.23], [-0.01, 0.72, 40.48], [1.95, 3.49, 39.17], [-1.31, 1.64, 39.17], [-0.11, 3.33, 39.17], [1.4, 5.49, 39.17], [-0.01, 0.72, 37.86], [1.95, 3.49, 37.11], [-0.01, 0.73, 35.85], [0.65, 4.41, 35.8], [1.84, 6.1, 35.8], [-0.56, 2.72, 35.78], [1.94, 3.48, 34.46], [-0.04, 0.75, 33.79], [1.94, 3.45, 32.4], [-1.29, 1.68, 32.47], [-0.13, 3.34, 32.47], [1.48, 5.53, 32.49], [0.05, 0.75, 31.17], [-0.66, 5.32, 50.61], [-2.62, 2.56, 49.17], [-1.96, 6.25, 49.44], [-0.73, 7.99, 49.43], [-3.2, 4.5, 49.44], [-0.66, 5.32, 47.99], [-2.62, 2.56, 47.18], [-0.66, 5.33, 45.94], [-3.92, 3.48, 45.86], [-2.73, 5.17, 45.89], [-1.2, 7.33, 45.9], [-2.61, 2.56, 44.6], [-0.66, 5.33, 43.85], [-2.61, 2.57, 42.54], [-1.96, 6.25, 42.54], [-0.76, 7.94, 42.54], [-3.16, 4.57, 42.54], [-0.66, 5.33, 41.23], [-2.61, 2.56, 40.48], [-0.66, 5.33, 39.17], [-3.92, 3.49, 39.17], [-2.72, 5.18, 39.17], [-1.21, 7.33, 39.17], [-2.61, 2.56, 37.86], [-0.66, 5.33, 37.11], [-2.62, 2.55, 35.83], [-1.97, 6.25, 35.8], [-0.77, 7.94, 35.78], [-3.15, 4.55, 35.77], [-0.64, 5.35, 34.48], [-2.64, 2.51, 33.73], [-0.61, 5.38, 32.44], [-3.94, 3.47, 32.53], [-2.71, 5.11, 32.55], [-1.23, 7.35, 32.43], [-2.54, 2.87, 31.0]], "relaxed_positions_A": [[-1.95, 8.28, 8.25], [0.01, 6.93, 8.23], [-3.9, 5.53, 10.17], [-5.86, 4.15, 10.17], [-1.95, 8.3, 12.12], [-3.91, 6.91, 12.12], [-3.91, 5.53, 14.08], [-1.96, 9.68, 14.08], [-1.96, 8.3, 16.03], [-3.91, 6.91, 16.03], [-3.91, 11.06, 17.99], [-1.96, 9.68, 17.99], [-1.96, 8.3, 19.94], [-3.91, 6.91, 19.94], [-3.91, 5.53, 21.9], [-1.96, 9.68, 21.9], [-1.96, 8.3, 23.85], [-3.91, 6.91, 23.85], [-3.87, 5.57, 25.79], [-5.82, 4.19, 25.8], [-1.84, 8.42, 27.8], [-3.8, 7.05, 27.67], [-3.65, 5.89, 29.7], [-5.63, 4.55, 29.58], [-1.95, 9.17, 6.99], [0.01, 6.05, 7.02], [-5.86, 8.28, 8.25], [-3.9, 6.93, 8.23], [-7.81, 5.53, 10.17], [1.96, 4.15, 10.17], [-5.86, 8.3, 12.12], [0.0, 1.38, 12.12], [0.0, 0.0, 14.08], [1.96, 4.15, 14.08], [1.96, 2.77, 16.03], [0.0, 1.38, 16.03], [0.0, 5.53, 17.99], [1.96, 4.15, 17.99], [-5.87, 8.3, 19.94], [0.0, 1.38, 19.94], [0.0, 0.0, 21.9], [1.96, 4.15, 21.9], [-5.87, 8.3, 23.85], [0.0, 1.38, 23.85], [-3.92, 11.04, 25.8], [1.94, 4.14, 25.83], [-5.86, 8.25, 27.76], [-0.04, 1.41, 27.71], [-3.98, 10.94, 29.53], [1.9, 4.01, 29.76], [1.96, 3.64, 6.99], [-3.9, 6.05, 7.02], [-1.95, 2.75, 8.25], [0.01, 1.4, 8.23], [0.01, 5.53, 10.17], [-1.95, 4.15, 10.17], [-1.95, 2.77, 12.12], [0.0, 6.91, 12.12], [0.0, 5.53, 14.08], [-1.96, 4.15, 14.08], [-1.96, 2.77, 16.03], [0.0, 6.91, 16.03], [-3.91, 5.53, 17.99], [-1.96, 4.15, 17.99], [-1.96, 2.77, 19.94], [0.0, 6.91, 19.94], [0.0, 5.53, 21.9], [-1.96, 4.15, 21.9], [-1.96, 2.77, 23.85], [0.0, 6.91, 23.85], [-0.04, 5.49, 25.82], [-2.0, 4.11, 25.82], [-2.09, 2.64, 27.73], [-0.11, 6.77, 27.85], [-0.16, 5.24, 29.76], [-2.17, 3.94, 29.7], [-1.95, 3.64, 6.99], [0.01, 0.52, 7.02], [-3.27, 7.16, 50.6], [-5.23, 4.4, 49.16], [-4.57, 8.08, 49.43], [-3.34, 9.82, 49.42], [-5.81, 6.34, 49.43], [-3.27, 7.16, 47.98], [-5.22, 4.4, 47.17], [-3.27, 7.16, 45.93], [-6.53, 5.32, 45.85], [-5.34, 7.0, 45.88], [-3.81, 9.17, 45.89], [-5.22, 4.4, 44.59], [-3.27, 7.17, 43.84], [-5.22, 4.4, 42.53], [-4.57, 8.09, 42.53], [-3.37, 9.78, 42.53], [-5.77, 6.4, 42.53], [-3.27, 7.17, 41.22], [-5.22, 4.4, 40.47], [-3.27, 7.17, 39.16], [-6.53, 5.33, 39.16], [-5.33, 7.01, 39.16], [-3.81, 9.17, 39.16], [-5.22, 4.4, 37.85], [-3.27, 7.17, 37.1], [-5.22, 4.41, 35.83], [-4.57, 8.09, 35.76], [-3.37, 9.79, 35.78], [-5.77, 6.4, 35.8], [-3.27, 7.15, 34.45], [-5.21, 4.41, 33.79], [-3.31, 7.09, 32.34], [-6.59, 5.29, 32.6], [-5.38, 6.94, 32.48], [-3.81, 9.12, 32.47], [-5.44, 4.16, 31.21], [1.94, 3.47, 50.6], [-0.01, 0.71, 49.16], [0.64, 4.4, 49.43], [1.87, 6.14, 49.42], [-0.59, 2.66, 49.43], [1.94, 3.47, 47.98], [-0.01, 0.71, 47.17], [1.94, 3.48, 45.93], [-1.31, 1.64, 45.85], [-0.12, 3.32, 45.88], [1.41, 5.48, 45.89], [-0.01, 0.72, 44.59], [1.95, 3.48, 43.84], [-0.01, 0.72, 42.53], [0.64, 4.4, 42.53], [1.84, 6.09, 42.53], [-0.56, 2.72, 42.53], [1.95, 3.48, 41.22], [-0.01, 0.72, 40.47], [1.95, 3.48, 39.16], [-1.31, 1.64, 39.16], [-0.11, 3.33, 39.16], [1.4, 5.48, 39.16], [-0.01, 0.72, 37.85], [1.95, 3.48, 37.1], [-0.01, 0.72, 35.83], [0.65, 4.4, 35.78], [1.84, 6.1, 35.82], [-0.56, 2.72, 35.79], [1.94, 3.47, 34.45], [-0.03, 0.75, 33.79], [1.94, 3.44, 32.35], [-1.29, 1.68, 32.46], [-0.13, 3.34, 32.49], [1.5, 5.54, 32.52], [0.05, 0.77, 31.17], [-0.66, 5.32, 50.6], [-2.62, 2.55, 49.16], [-1.97, 6.24, 49.43], [-0.74, 7.98, 49.42], [-3.2, 4.5, 49.43], [-0.66, 5.32, 47.98], [-2.62, 2.56, 47.17], [-0.66, 5.32, 45.93], [-3.92, 3.48, 45.85], [-2.73, 5.16, 45.88], [-1.2, 7.33, 45.89], [-2.62, 2.56, 44.59], [-0.66, 5.32, 43.84], [-2.62, 2.56, 42.53], [-1.96, 6.25, 42.53], [-0.77, 7.94, 42.53], [-3.16, 4.56, 42.53], [-0.66, 5.32, 41.22], [-2.62, 2.56, 40.47], [-0.66, 5.33, 39.16], [-3.92, 3.48, 39.16], [-2.72, 5.17, 39.16], [-1.21, 7.33, 39.16], [-2.62, 2.56, 37.85], [-0.66, 5.32, 37.1], [-2.62, 2.55, 35.81], [-1.97, 6.25, 35.77], [-0.77, 7.94, 35.79], [-3.15, 4.54, 35.79], [-0.63, 5.35, 34.48], [-2.64, 2.52, 33.73], [-0.59, 5.39, 32.41], [-3.93, 3.48, 32.52], [-2.71, 5.11, 32.55], [-1.22, 7.36, 32.44], [-2.53, 2.86, 30.99]], "largest_force_eV_per_A": 0.03}, "notes_on_the_results": {"warnings": ["Alone, the slab of SiGe has states deep in its gap, as a face that isn't fully reconstructed does. Its bare levels, the dipole and the work may therefore be far from a real surface's, and so may the line-up where the crystals hardly bond.", "In r²SCAN's narrower gaps the two crystals' bands overlap, so charge that passes between them may make the offsets too small."]}, "run_times": ["structure search with the learned potential PET-MAD and D3 (186 atoms): 653 s on 16 vCPUs (AMD EPYC).", "r²SCAN+rVV10 potentials and edges of a bulk crystal in our DFT code, 2 runs (2 to 6 atoms): 3 to 6 s each on 16 vCPUs (AMD EPYC, Intel Xeon).", "HSE06 band edges of a bulk crystal in our DFT code, 2 runs (2 to 6 atoms): 4 to 5 s each on 16 vCPUs (AMD EPYC).", "r²SCAN+rVV10 relaxation of a slab in our DFT code, 3 runs (78 to 186 atoms): 69 to 694 s each on 16 vCPUs (AMD EPYC, Intel Xeon).", "r²SCAN+rVV10 single point of a slab in our DFT code, 3 runs (78 to 186 atoms): 49 to 265 s each on 16 vCPUs (AMD EPYC, Intel Xeon)."]}